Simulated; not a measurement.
{"material": "F-43m ZnTe(100) on P-3m1 SrMg₂As₂(10-11)", "family": "junctions of semiconductors and insulators", "design": {"substrate": "SrMg2As2", "film": "ZnTe", "fit": 1}, "method": "One abrupt interface between two stoichiometric slabs in vacuum, at 0 K, with the film strained to the substrate. Indices are on the axes of each space group's standard setting. Each crystal was relaxed beforehand in r²SCAN+rVV10 in VASP. The learned potential PET-MAD ranked its faces and endings, and with D3 chose the arrangement, and but for magnetic metals and some other magnets set the film's thinning and inner displacements and each slab's far face, which DFT holds as they are. r²SCAN+rVV10 in our DFT code (PAW, 480 eV, dipole correction) relaxed up to 6 Å on each side of the interface, and the same atoms of each slab alone, for up to three pairs of endings. The values are those of the pair with the highest work of separation less the cost of its two cuts, which is the potential's less what the bare slabs gain in DFT. Band edges are those of the unstrained bulk crystals in HSE06, plus any spin–orbit shift from r²SCAN in VASP, lined up by the atoms' potentials in each slab's middle, and followed to the interface along any field there.", "check_against_measurements": {"summary": "The valence offsets were compared with published measurements on 103 pairs, whatever face was measured, and the conduction offsets on 40, many of them derived from measured gaps. They were 0.91 and 0.93 eV off (root mean square). Half of the valence offsets were within 0.38 eV, but 19 missed by over 1 eV, and the worst by 3.9 eV. Sorted afterwards, those with a face that is said to be made neutral by a partly filled plane, or with a warning of a field, did no better than predicting no change, and those with a gap of over 6 eV were about 1.2 eV off. The work and the dipole are unchecked. About a fifth of the library was added after this comparison: most of its magnets, ordered alloys and semimetals, every crystal of over 24 atoms, and those with Pr, Nd or a noble gas.", "properties": {"valence offset": {"bar": "missed, with a mean error in a change of 0.92 eV, against a bar of 0.35 and 1.76 for predicting no change", "least_change_taken_as_resolved": "0.95 eV"}, "conduction offset": {"bar": "missed, with a mean error in a change of 0.70 eV, against a bar of 0.35 and 1.42 for predicting no change", "least_change_taken_as_resolved": "0.95 eV"}}}, "known_limit": "Our DFT code often warns that a k-mesh, which is shifted off Γ, lacks the crystal's symmetry. For 107 bulk crystals with that warning, the HSE06 gaps were within 0.1 eV of VASP's. Its effect on the slabs is untested.", "warnings": ["Nothing tests how far the two crystals would react in time, or whether this interface could be grown. Other faces, endings or oxygen contents can give very different values."], "caution": "Some of these results are doubtful; see the notes after them.", "substrate": {"formula": "SrMg2As2", "space_group": "P-3m1", "lattice_lengths_A": [4.402, 4.402, 7.389], "face": "(10-11)", "cells_in_the_ending": 1, "outer_planes_before_relaxing": "Mg, SrAs at 0.9 Å, As at 1.2 Å, Mg at 2.0 Å", "on_the_relaxed_bare_face": "each element's outermost atom lies at a depth of 0.0 Å for Mg, 0.4 Å for As and 0.7 Å for Sr", "hse06_gap_eV": 1.86, "r2scan_rvv10_gap_without_spin_orbit_coupling_eV": 1.7, "spin_orbit_coupling_included": true, "bare_ionisation_energy_eV": 4.01, "bare_electron_affinity_eV": 2.15}, "film": {"formula": "ZnTe", "space_group": "F-43m", "lattice_lengths_A": [6.085, 6.085, 6.085], "face": "(100)", "cells_in_the_ending": 2, "outer_planes_before_relaxing": "Zn, Te₂ at 1.5 Å", "on_the_relaxed_bare_face": "each element's outermost atom lies at a depth of 0.0 Å for Zn and 0.1 Å for Te", "note": "The lattice lengths are the unstrained crystal's, and the bare levels the strained film's.", "hse06_gap_eV": 2.03, "r2scan_rvv10_gap_without_spin_orbit_coupling_eV": 1.83, "spin_orbit_coupling_included": true, "bare_ionisation_energy_eV": 5.18, "bare_electron_affinity_eV": 3.15}, "fit": "6 cells of ZnTe(100) on 3 of SrMg₂As₂(10-11), with [011] along [2-1-1-3], in 109.8 Å² and 162 atoms; the film is strained by +3.1% and −4.1% in the plane and +0.8% along its normal", "values": {"valence_offset_eV": 0.06, "conduction_offset_eV": 0.24, "work_of_separation_J_per_m2": 0.71, "shortest_distance_across_A": 2.42, "interface_dipole_eV": 1.23, "alignment": "between types I and II, as the two valence edges are nearly level"}, "standard_errors": {}, "definitions": {"valence_offset_eV": "The film's valence edge less the substrate's.", "conduction_offset_eV": "The film's conduction edge less the substrate's.", "work_of_separation_J_per_m2": "The energy to part the interface into two relaxed slabs, with the film still strained.", "shortest_distance_across_A": "The shortest distance between an atom of the substrate and one of the film.", "interface_dipole_eV": "How far joining raises the film's levels against the substrate's, from where a common vacuum level puts them."}, "search": ["the learned potential PET-MAD, with D3's dispersion, relaxed 32 placings of 2 pairs of endings, and has a work of separation of 0.76 J/m² for this one", "SrMg₂As₂ ends, before relaxing and in one cell of its face, in Mg, SrAs at 0.9 Å, As at 1.2 Å, Mg at 2.0 Å", "ZnTe(100) is made neutral by a partly filled outer plane, and ends, before relaxing and in 2 cells of its face, in Zn, Te₂ at 1.5 Å"], "other_endings": ["in the same DFT with ZnTe ending in Te, Zn₂ at 1.5 Å, which ranks 0.69 J/m² behind: valence offset −1.28 eV, conduction offset −1.11 eV, dipole +0.88 eV and work of separation 0.25 J/m², with a bare ionisation energy of 6.18 eV for ZnTe and Te–Mg nearest across (its joined cell's furthest atom, of Zn, moved 0.91 Å)"], "bonding": "shortest distance across 2.42 Å (Zn–As, the film's atom first); contacts within 1.17 times their covalent radii and 0.7 Å of both atoms' shortest: Zn–As 2.7 per nm² at 2.42–2.48 Å, Zn–Mg 0.9 per nm² at 2.73 Å, Te–Mg 2.7 per nm² at 2.82–2.98 Å, Te–Sr 2.7 per nm² at 3.32–3.57 Å", "structure": {"cell_A": [[2.201, 8.314, 0.0], [-13.206, 0.0, 0.0], [0.0, 0.0, 50.4]], "symbols": "Mg As Sr As Mg Mg As Sr As Mg Mg As Sr As Mg Mg As Sr As Mg Mg As Sr As Mg Mg As Sr As Mg Mg As Sr As Mg Mg As Sr As Mg Mg As Sr As Mg Mg As Sr As Mg Mg As Sr As Mg Mg As Sr As Mg Mg As Sr As Mg Mg As Sr As Mg Mg As Sr As Mg Mg As Sr As Mg Mg As Sr As Mg Mg As Sr As Mg Zn Te Te Zn Zn Te Te Zn Zn Te Te Zn Zn Te Te Zn Zn Te Te Zn Zn Te Te Zn Zn Te Te Zn Zn Te Te Zn Zn Te Te Zn Zn Te Te Zn Zn Te Te Zn Zn Te Te Zn Zn Te Te Zn Zn Te Te Zn Zn Te Te Zn Zn Te Te Zn Zn Te Te Zn Zn Te Te Zn", "substrate_atoms": 90, "positions_from_the_learned_potential_A": [[-6.6, 4.29, 6.96], [-8.8, 5.59, 7.37], [-6.6, 7.93, 7.63], [-6.6, 1.86, 7.87], [-8.8, 3.1, 8.71], [-8.8, 6.01, 10.01], [-6.6, 7.33, 10.76], [-6.6, 1.33, 11.03], [-8.8, 3.62, 11.3], [-6.6, 4.93, 12.02], [-6.6, 7.78, 13.41], [-6.6, 0.76, 14.17], [-8.8, 3.07, 14.41], [-6.6, 5.38, 14.65], [-8.8, 6.68, 15.41], [-6.6, 1.21, 16.8], [-8.8, 2.51, 17.56], [-6.6, 4.82, 17.8], [-8.8, 7.12, 18.04], [-8.8, 0.11, 18.8], [-8.8, 2.96, 20.19], [-6.61, 4.28, 20.95], [-8.82, 6.57, 21.17], [-8.82, 0.53, 21.42], [-6.59, 1.81, 22.12], [-6.62, 4.63, 23.58], [-8.86, 5.94, 24.47], [-6.72, 8.3, 24.55], [-6.54, 2.14, 24.67], [-8.7, 3.31, 25.37], [-2.2, 4.29, 6.96], [-4.4, 5.59, 7.37], [-2.2, 7.93, 7.63], [-2.2, 1.86, 7.87], [-4.4, 3.1, 8.71], [-4.4, 6.01, 10.01], [-2.2, 7.33, 10.76], [-2.2, 1.33, 11.03], [-4.4, 3.62, 11.3], [-2.2, 4.93, 12.02], [-2.2, 7.78, 13.41], [-2.2, 0.76, 14.17], [-4.4, 3.07, 14.41], [-2.2, 5.38, 14.65], [-4.4, 6.68, 15.41], [-2.2, 1.21, 16.8], [-4.4, 2.51, 17.56], [-2.2, 4.82, 17.8], [-4.4, 7.12, 18.04], [-4.4, 0.11, 18.8], [-4.4, 2.96, 20.19], [-2.23, 4.26, 20.97], [-4.41, 6.57, 21.19], [-4.38, 0.53, 21.44], [-2.17, 1.83, 22.16], [-2.14, 4.81, 23.59], [-4.49, 5.96, 24.49], [-2.12, 8.25, 24.71], [-2.11, 2.41, 24.78], [-4.49, 3.48, 25.59], [-11.01, 4.29, 6.96], [-0.0, 5.59, 7.37], [-11.01, 7.93, 7.63], [-11.01, 1.86, 7.87], [-0.0, 3.1, 8.71], [-0.0, 6.01, 10.01], [-11.01, 7.33, 10.76], [-11.01, 1.33, 11.03], [-0.0, 3.62, 11.3], [-11.0, 4.93, 12.02], [-11.0, 7.78, 13.41], [-11.0, 0.76, 14.17], [-0.0, 3.07, 14.41], [-11.0, 5.38, 14.65], [0.0, 6.68, 15.41], [-11.0, 1.21, 16.8], [0.0, 2.51, 17.56], [-11.0, 4.82, 17.8], [-0.0, 7.12, 18.04], [0.0, 0.11, 18.8], [-0.0, 2.96, 20.19], [-10.99, 4.28, 20.87], [0.0, 6.57, 21.14], [0.02, 0.55, 21.44], [-11.01, 1.89, 22.15], [-11.03, 4.73, 23.47], [0.03, 6.11, 24.2], [-13.17, 0.03, 24.69], [-11.01, 2.36, 24.74], [0.19, 3.89, 25.58], [-10.89, 0.49, 43.44], [-1.26, 3.68, 43.4], [-2.18, 0.06, 43.4], [0.85, 3.25, 41.8], [1.95, 7.41, 41.79], [0.31, 1.18, 40.25], [-3.76, 2.56, 40.25], [-10.9, 0.48, 38.71], [-1.73, 1.87, 38.71], [-1.18, 3.95, 37.19], [-0.07, 8.1, 37.19], [0.84, 3.25, 35.64], [1.94, 7.41, 35.64], [0.29, 1.18, 34.12], [-3.74, 2.56, 34.12], [-10.9, 0.48, 32.58], [-1.73, 1.87, 32.58], [-1.1, 3.93, 31.04], [-0.13, 8.12, 31.09], [-12.25, 3.21, 29.49], [1.85, 7.4, 29.56], [-12.79, 1.03, 27.98], [-3.96, 2.67, 28.24], [-1.82, 1.9, 27.13], [-5.75, 3.26, 43.44], [-9.33, 6.45, 43.4], [-10.25, 2.83, 43.4], [-7.22, 6.02, 41.8], [-8.32, 1.87, 41.79], [-7.76, 3.95, 40.25], [1.38, 5.33, 40.25], [-5.76, 3.25, 38.71], [-9.8, 4.64, 38.71], [-9.25, 6.72, 37.19], [-10.35, 2.56, 37.19], [-7.23, 6.02, 35.64], [-8.33, 1.87, 35.64], [-7.78, 3.95, 34.12], [1.39, 5.33, 34.12], [-5.76, 3.25, 32.58], [-9.8, 4.64, 32.58], [-9.28, 6.72, 31.06], [-10.28, 2.53, 31.05], [-7.24, 6.09, 29.53], [-8.32, 1.86, 29.4], [-7.62, 3.99, 27.96], [1.34, 5.32, 27.93], [-9.52, 5.47, 26.82], [-0.62, 6.03, 43.44], [-6.4, 0.91, 43.4], [-5.11, 5.6, 43.4], [-4.29, 0.48, 41.8], [-3.19, 4.64, 41.79], [-2.63, 6.72, 40.25], [-6.69, 8.1, 40.25], [-0.62, 6.02, 38.71], [-4.66, 7.41, 38.71], [-6.31, 1.18, 37.19], [-5.21, 5.33, 37.19], [-4.29, 0.48, 35.64], [-3.19, 4.64, 35.64], [-2.64, 6.72, 34.12], [-6.68, 8.1, 34.12], [-0.62, 6.02, 32.58], [-4.66, 7.41, 32.58], [-6.39, 1.18, 31.07], [-5.21, 5.36, 31.06], [-4.4, 0.4, 29.6], [-3.1, 4.78, 29.59], [-2.34, 6.72, 27.93], [-6.71, 8.06, 27.85], [-4.64, 6.85, 26.8]], "relaxed_positions_A": [[-6.6, 4.29, 6.96], [-8.8, 5.59, 7.37], [-6.6, 7.93, 7.63], [-6.6, 1.86, 7.87], [-8.8, 3.1, 8.71], [-8.8, 6.01, 10.01], [-6.6, 7.33, 10.76], [-6.6, 1.33, 11.03], [-8.8, 3.62, 11.3], [-6.6, 4.93, 12.02], [-6.6, 7.78, 13.41], [-6.6, 0.76, 14.17], [-8.8, 3.07, 14.41], [-6.6, 5.38, 14.65], [-8.8, 6.68, 15.41], [-6.6, 1.21, 16.8], [-8.8, 2.51, 17.56], [-6.6, 4.82, 17.8], [-8.8, 7.12, 18.04], [-8.8, 0.11, 18.8], [-8.8, 2.96, 20.19], [-6.61, 4.28, 20.95], [-8.82, 6.57, 21.17], [-8.82, 0.53, 21.42], [-6.59, 1.81, 22.12], [-6.62, 4.63, 23.58], [-8.86, 5.94, 24.47], [-6.72, 8.3, 24.55], [-6.54, 2.14, 24.67], [-8.7, 3.31, 25.37], [-2.2, 4.29, 6.96], [-4.4, 5.59, 7.37], [-2.2, 7.93, 7.63], [-2.2, 1.86, 7.87], [-4.4, 3.1, 8.71], [-4.4, 6.01, 10.01], [-2.2, 7.33, 10.76], [-2.2, 1.33, 11.03], [-4.4, 3.62, 11.3], [-2.2, 4.93, 12.02], [-2.2, 7.78, 13.41], [-2.2, 0.76, 14.17], [-4.4, 3.07, 14.41], [-2.2, 5.38, 14.65], [-4.4, 6.68, 15.41], [-2.2, 1.21, 16.8], [-4.4, 2.51, 17.56], [-2.2, 4.82, 17.8], [-4.4, 7.12, 18.04], [-4.4, 0.11, 18.8], [-4.4, 2.96, 20.19], [-2.23, 4.26, 20.97], [-4.41, 6.57, 21.19], [-4.38, 0.53, 21.44], [-2.17, 1.83, 22.16], [-2.14, 4.81, 23.59], [-4.49, 5.96, 24.49], [-2.12, 8.25, 24.71], [-2.11, 2.41, 24.78], [-4.49, 3.48, 25.59], [-11.01, 4.29, 6.96], [-0.0, 5.59, 7.37], [-11.01, 7.93, 7.63], [-11.01, 1.86, 7.87], [-0.0, 3.1, 8.71], [-0.0, 6.01, 10.01], [-11.01, 7.33, 10.76], [-11.01, 1.33, 11.03], [-0.0, 3.62, 11.3], [-11.0, 4.93, 12.02], [-11.0, 7.78, 13.41], [-11.0, 0.76, 14.17], [0.0, 3.07, 14.41], [-11.0, 5.38, 14.65], [0.0, 6.68, 15.41], [-11.0, 1.21, 16.8], [0.0, 2.51, 17.56], [-11.0, 4.82, 17.8], [0.0, 7.12, 18.04], [0.0, 0.11, 18.8], [0.0, 2.96, 20.19], [-10.99, 4.28, 20.87], [0.0, 6.57, 21.14], [0.02, 0.55, 21.44], [-11.01, 1.89, 22.15], [-11.03, 4.73, 23.47], [0.03, 6.11, 24.2], [-13.17, 0.03, 24.69], [-11.01, 2.36, 24.74], [0.19, 3.89, 25.58], [-10.89, 0.49, 43.44], [-1.26, 3.68, 43.4], [-2.18, 0.06, 43.4], [0.85, 3.25, 41.8], [1.95, 7.41, 41.79], [0.31, 1.18, 40.25], [-3.76, 2.56, 40.25], [-10.9, 0.48, 38.71], [-1.73, 1.87, 38.71], [-1.18, 3.95, 37.19], [-0.07, 8.1, 37.19], [0.84, 3.25, 35.64], [1.94, 7.41, 35.64], [0.29, 1.18, 34.12], [-3.74, 2.56, 34.12], [-10.9, 0.48, 32.58], [-1.73, 1.87, 32.58], [-1.1, 3.93, 31.04], [-0.13, 8.12, 31.09], [-12.25, 3.21, 29.49], [1.85, 7.4, 29.56], [-12.79, 1.03, 27.98], [-3.96, 2.67, 28.24], [-1.82, 1.9, 27.13], [-5.75, 3.26, 43.44], [-9.33, 6.45, 43.4], [-10.25, 2.83, 43.4], [-7.22, 6.02, 41.8], [-8.32, 1.87, 41.79], [-7.76, 3.95, 40.25], [1.38, 5.33, 40.25], [-5.76, 3.25, 38.71], [-9.8, 4.64, 38.71], [-9.25, 6.72, 37.19], [-10.35, 2.56, 37.19], [-7.23, 6.02, 35.64], [-8.33, 1.87, 35.64], [-7.78, 3.95, 34.12], [1.39, 5.33, 34.12], [-5.76, 3.25, 32.58], [-9.8, 4.64, 32.58], [-9.28, 6.72, 31.06], [-10.28, 2.53, 31.05], [-7.24, 6.09, 29.53], [-8.32, 1.86, 29.4], [-7.62, 3.99, 27.96], [1.34, 5.32, 27.93], [-9.52, 5.47, 26.82], [-0.62, 6.03, 43.44], [-6.4, 0.91, 43.4], [-5.11, 5.6, 43.4], [-4.29, 0.48, 41.8], [-3.19, 4.64, 41.79], [-2.63, 6.72, 40.25], [-6.69, 8.1, 40.25], [-0.62, 6.02, 38.71], [-4.66, 7.41, 38.71], [-6.31, 1.18, 37.19], [-5.21, 5.33, 37.19], [-4.29, 0.48, 35.64], [-3.19, 4.64, 35.64], [-2.64, 6.72, 34.12], [-6.68, 8.1, 34.12], [-0.62, 6.02, 32.58], [-4.66, 7.41, 32.58], [-6.39, 1.18, 31.07], [-5.21, 5.36, 31.06], [-4.4, 0.4, 29.6], [-3.1, 4.78, 29.59], [-2.34, 6.72, 27.93], [-6.71, 8.06, 27.85], [-4.64, 6.85, 26.8]], "largest_force_eV_per_A": 0.077}, "notes_on_the_results": {"warnings": ["ZnTe's bare levels, and so the dipole, are those of its partly filled plane, and may be far from a real surface's. So may the line-up, where the crystals hardly bond.", "Alone, the slab of ZnTe has rearranged, moving an atom of Zn by 1.4 Å. Its bare levels are that slab's, and the work is measured against it."]}, "run_times": ["structure search with the learned potential PET-MAD and D3 (162 atoms): 187 s on 16 vCPUs (Intel Xeon).", "r²SCAN+rVV10 potentials and edges of a bulk crystal in our DFT code, 2 runs (2 to 5 atoms): 4 to 5 s each on 16 vCPUs (AMD EPYC).", "HSE06 band edges of a bulk crystal in our DFT code, 2 runs (2 to 5 atoms): 12 to 26 s each on 16 vCPUs (AMD EPYC, Intel Xeon).", "r²SCAN+rVV10 relaxation of a slab in our DFT code, 5 runs (72 to 162 atoms): 51 to 1,530 s each on 16 vCPUs (AMD EPYC).", "r²SCAN+rVV10 single point of a slab in our DFT code, 5 runs (72 to 162 atoms): 67 to 385 s each on 16 vCPUs (AMD EPYC)."]}